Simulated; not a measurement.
{"property": "how strain changes a point defect's energies", "host": "monoclinic HfO2", "formula": "HfO2", "defect": "Lu on a site of Hf paired with a vacancy of O", "symbol": "Lu_Hf–v_O", "method": "Plane-wave PAW DFT in our DFT code, in a supercell of 144 sites with one k-point away from Γ, Gaussian smearing of 0.01 eV and no symmetry, at 0 K and without vibrations, dispersion or spin–orbit coupling. Each charge starts from its own lowest site, structure and spin, which a search of many sites, rebonded shapes and random moves had found in r²SCAN and HSE06, without strain and with an older build. HSE06 relaxed the atoms to 0.005 eV/Å without strain, and to 0.01 at each strain of the series. DD-r²SCAN and r²SCAN each moved the atoms again, without strain. Each method has its own lattice and elastic constants, and its cutoff's middle is 510 eV in HSE06, 570 eV in DD-r²SCAN and 570 eV in r²SCAN. DD-r²SCAN is a dielectric-dependent global hybrid on r²SCAN, whose 22.0% of exact exchange is the inverse of r²SCAN's optical permittivity. Each relaxed cell was searched for lower electronic states, with an open shell's net spin held. A strained one starts from the unstrained structure and magnetic order, so another form may come lower under strain. Dipoles come from the stress less the perfect supercell's, averaged over the defect's own symmetry. Charged formation energies have Kumagai and Oba's correction, with r²SCAN's static permittivity and its slope in the strain. Their dipoles take the band edge's own slope, in place of the program's estimated offset.", "known_error": "Against measurements, and as a share of their mean size, HSE06 missed the volumes of 12 dopants in Si, Ge, GaAs and diamond by 20% on average, the pressure shifts of 16 levels in Si, Ge, GaAs and InP by 19%, and the traceless dipoles of 6 defects in Si and diamond by 26%, with every clear sign right. Most of those levels' shifts are largely the band's own. No other host was checked, and so no oxide or nitride.", "definitions": "Strain and stress are positive in tension. The conventional cell's a lies along x and its b in the plane of x and y, and tensors are listed as xx, yy, zz, yz, xz and xy. The elastic dipole is minus the formation energy's slope in the strain, with the atoms' chemical potentials fixed. The relaxation volume is that energy's slope in the pressure, where 1 Å³ is 6.24 meV/GPa. It's the crystal's change of volume at a fixed number of sites. An atom's listed neighbours are only its nearest, and may leave out bonds that are over about a tenth longer. So these volumes and the series leave out the new site that a vacancy's atom may take elsewhere, which its formation volume and enthalpy would include. A charged defect's values depend on where its electrons go, and have the Fermi level tied to the valence band's top unless they name the conduction band. Where a strain splits either edge, dipoles and slopes take its mean, while the series takes the highest valence state and the lowest conduction one. Under biaxial strain the crystal is a film on the named plane with a free face, and under uniaxial stress a bar along the named direction with free sides, both by linear elasticity. The values hold only for the printed form and its copies under the host's symmetry. Any form on an unlike site or along an unlike bond wasn't strained, though it can lie close in energy and have slopes of the other sign.", "notes": ["By the search it can also take the charge -2, at which it wasn't strained.", "All the methods share a supercell and k-point that needn't have the host's symmetry. Where an unpaired electron has nearly equal orbitals to choose from, that can pick one or turn the dipole."], "host_crystal": {"space_group": "P2_1/c", "a_b_c_Å": {"HSE06": [5.127, 5.174, 5.302], "DD-r²SCAN": [5.102, 5.164, 5.274], "r²SCAN": [5.113, 5.182, 5.295]}, "β_in_HSE06_degrees": 99.6, "volume_per_atom_Å3": {"HSE06": 11.56, "DD-r²SCAN": 11.42, "r²SCAN": 11.53}, "bulk_modulus_GPa": {"HSE06": 209, "DD-r²SCAN": 202, "r²SCAN": 195}, "elastic_constants_in_HSE06_GPa": {"C11": 358, "C12": 180, "C13": 107, "C15": 45, "C22": 421, "C23": 174, "C25": -9, "C33": 305, "C35": 2, "C44": 97, "C46": -11, "C55": 101, "C66": 141}, "band_gap_eV": {"HSE06": 5.72, "DD-r²SCAN": 6.59, "r²SCAN": 4.59}, "gap_under_pressure_meV_per_GPa": {"HSE06": 0.4, "DD-r²SCAN": 7.8, "r²SCAN": 5.4}, "dipole_to_add_per_unit_charge_for_the_conduction_band_in_HSE06_eV": [0.9, 1.7, -2.1, 0.0, -2.7, 0.0]}, "states": [{"charge": 1, "net_spin_μB": 0, "structure_in_HSE06": {"point_group_within_0.1_Å": "1", "in_words": "One Lu has 6 O at 2.13 to 2.28 Å, and lies 0.15 Å from a site of Hf, which in the perfect crystal has 7 neighbours at a mean 2.15 Å. A site of O, which in the perfect crystal has 3 neighbours at a mean 2.08 Å, is empty, with 1 Lu at 2.20 Å and 2 Hf at 2.27 to 2.32 Å from its middle. The host's other largest moves are O by 0.40 Å and O by 0.30 Å.", "nearest_atoms_Å": ["Lu -0.94 0.56 -0.16", "O 0.47 1.97 -0.91", "O 2.87 -0.98 0.95", "O -2.43 1.69 0.90", "O -1.52 -0.99 -1.58", "O -1.98 1.62 -1.80", "O 0.01 1.15 1.74", "O -1.92 -1.07 1.10", "Hf 2.23 -2.23 -0.65", "Hf 1.70 0.20 2.22", "O 1.27 -1.22 -2.21"]}, "Bader_charges_and_volumes_in_HSE06": "Lu +2.21 e and 12.4 Å³; the perfect host's Hf +2.77 e and 9.8 Å³; the perfect host's O -1.39 e and 12.5 Å³", "elastic_dipole_eV": {"HSE06": [3.5, 6.1, 5.8, 0.2, 1.0, -1.4], "DD-r²SCAN": [3.3, 6.2, 5.3, 0.1, 1.2, -1.3], "r²SCAN": [3.1, 5.8, 4.9, 0.1, 1.0, -1.4]}, "relaxation_volume_Å3": {"HSE06": 3.6, "DD-r²SCAN": 3.3, "r²SCAN": 3.3}, "relaxation_volume_with_the_Fermi_level_at_the_conduction_band_Å3": {"HSE06": 3.7, "DD-r²SCAN": 4.6, "r²SCAN": 4.2}, "slopes_of_the_formation_energy": {"meV_per_%_of_biaxial_strain": {"(0 0 1)": {"HSE06": -39, "DD-r²SCAN": -41, "r²SCAN": -39}}, "meV_per_%_of_strain_under_uniaxial_stress": {"[1 0 0]": {"HSE06": 1, "DD-r²SCAN": 2, "r²SCAN": 1}}}}, {"charge": 0, "net_spin_μB": 1, "structure_in_HSE06": {"point_group_within_0.04_Å": "1", "in_words": "One Lu has 6 O at 2.12 to 2.27 Å, and lies on a site of Hf, which in the perfect crystal has 7 neighbours at a mean 2.15 Å. A site of O, which in the perfect crystal has 3 neighbours at a mean 2.08 Å, is empty, with 1 Lu at 2.10 Å and 2 Hf at 2.14 to 2.22 Å from its middle. The largest moments, in μB, are 0.31 on Hf, 0.24 on Hf and 0.17 on Lu.", "nearest_atoms_Å": ["Lu -0.60 -0.78 0.36", "O 1.25 -1.78 0.62", "Hf 2.40 1.90 -0.07", "O -1.29 -2.27 -1.12", "O 0.25 0.04 2.22", "Hf -0.16 1.48 -2.33", "O -1.72 -2.31 1.57", "O -2.21 0.43 1.38", "O -1.62 0.36 -1.31"]}, "Bader_charges_and_volumes_in_HSE06": "Lu +2.16 e and 12.5 Å³", "elastic_dipole_eV": {"HSE06": [4.4, 2.6, 3.2, 0.6, 1.3, 0.8], "DD-r²SCAN": [4.6, 2.6, 3.6, 0.6, 1.2, 0.6], "r²SCAN": [4.2, 2.3, 3.2, 0.6, 1.2, 0.6]}, "relaxation_volume_Å3": {"HSE06": 2.6, "DD-r²SCAN": 2.9, "r²SCAN": 2.7}, "slopes_of_the_formation_energy": {"meV_per_%_of_biaxial_strain": {"(0 0 1)": {"HSE06": -36, "DD-r²SCAN": -34, "r²SCAN": -30}}, "meV_per_%_of_strain_under_uniaxial_stress": {"[1 0 0]": {"HSE06": -23, "DD-r²SCAN": -26, "r²SCAN": -24}}}}, {"charge": -1, "net_spin_μB": 0, "structure_in_HSE06": {"point_group_within_0.1_Å": "1", "in_words": "One Lu has 6 O at 2.14 to 2.30 Å, and lies on a site of Hf, which in the perfect crystal has 7 neighbours at a mean 2.15 Å. A site of O, which in the perfect crystal has 4 neighbours at a mean 2.20 Å, is empty, with 1 Lu at 2.08 Å and 3 Hf at 2.16 to 2.25 Å from its middle.", "nearest_atoms_Å": ["Lu 0.31 0.71 0.69", "O 2.13 -0.37 1.05", "O 1.54 2.32 -0.04", "Hf -1.90 -1.82 0.28", "Hf 0.76 -2.25 -1.89", "Hf -1.47 0.33 -2.32", "O 1.09 1.43 2.67", "O -1.31 1.91 1.74", "O -0.82 -0.85 1.92", "O -0.83 1.81 -0.97"]}, "Bader_charges_and_volumes_in_HSE06": "Lu +2.12 e and 12.3 Å³", "elastic_dipole_eV": {"HSE06": [8.8, 4.6, 2.1, -0.1, 0.5, 0.8], "DD-r²SCAN": [9.1, 4.6, 2.6, -0.2, 0.5, 0.9], "r²SCAN": [8.4, 4.0, 1.9, -0.1, 0.5, 0.8]}, "relaxation_volume_Å3": {"HSE06": 3.8, "DD-r²SCAN": 4.2, "r²SCAN": 3.8}, "relaxation_volume_with_the_Fermi_level_at_the_conduction_band_Å3": {"HSE06": 3.8, "DD-r²SCAN": 3.0, "r²SCAN": 2.9}, "slopes_of_the_formation_energy": {"meV_per_%_of_biaxial_strain": {"(0 0 1)": {"HSE06": -112, "DD-r²SCAN": -111, "r²SCAN": -104}}, "meV_per_%_of_strain_under_uniaxial_stress": {"[1 0 0]": {"HSE06": -65, "DD-r²SCAN": -68, "r²SCAN": -63}}}}], "levels": [{"transition": "(+1/0)", "notes": ["These charges' lowest forms are different centres, on unlike sites, along unlike axes or with their parts exchanged. So this level and its shifts hold only if the defect can move from one to the other."], "above_the_valence_band_eV": {"HSE06": 3.91, "DD-r²SCAN": 4.31, "r²SCAN": 3.11}, "growth_of_its_distance_from_the_valence_band_meV_per_GPa": {"HSE06": -6, "DD-r²SCAN": -3, "r²SCAN": -4}, "growth_of_its_distance_from_the_conduction_band_meV_per_GPa": {"HSE06": 7, "DD-r²SCAN": 10, "r²SCAN": 9}}, {"transition": "(0/-1)", "notes": ["These charges' lowest forms are different centres, on unlike sites, along unlike axes or with their parts exchanged. So this level and its shifts hold only if the defect can move from one to the other."], "above_the_valence_band_eV": {"HSE06": 4.52, "DD-r²SCAN": 5.09, "r²SCAN": 3.78}, "growth_of_its_distance_from_the_valence_band_meV_per_GPa": {"HSE06": 8, "DD-r²SCAN": 8, "r²SCAN": 7}, "growth_of_its_distance_from_the_conduction_band_meV_per_GPa": {"HSE06": -7, "DD-r²SCAN": 0, "r²SCAN": -1}}], "agreement_of_the_methods": "Each of the defect's volumes and slopes has 3 methods. Of the 14 that aren't close to zero, they agree on every sign, and their range is a median 14% of the largest size. They agree on the order of the charges' volumes. With r²SCAN in VASP at 600 eV, on the same lattice, elastic constants and k-points, the relaxation volume of the charge 0 is 3.3 Å³ against 2.7, which differs by 5% of the host's volume per atom. Its dipole's components change by up to 0.8 eV and its principal values by 0.8, of at most 5.2.", "series_in_HSE06": {"hydrostatic_pressure": {"volume_change_%": [-1.5, 0.0, 1.5], "pressure_GPa": [3.05, 0.0, -3.16], "band_gap_eV": [5.732, 5.718, 5.723], "charge_+1": {"change_in_formation_energy_meV": [65, 0, -78], "the_same_at_the_conduction_band_meV": [79, 0, -73], "mean_distance_from_Lu_to_its_6_nearest_O_Å": [2.184, 2.194, 2.204], "mean_distance_from_an_empty_site_of_O_to_its_neighbours_Å": [2.25, 2.263, 2.279]}, "charge_0": {"change_in_formation_energy_meV": [51, 0, -51], "mean_distance_from_Lu_to_its_6_nearest_O_Å": [2.209, 2.218, 2.228], "mean_distance_from_an_empty_site_of_O_to_its_neighbours_Å": [2.139, 2.152, 2.168]}, "charge_-1": {"change_in_formation_energy_meV": [75, 0, -74], "mean_distance_from_Lu_to_its_6_nearest_O_Å": [2.225, 2.235, 2.246], "mean_distance_from_an_empty_site_of_O_to_its_neighbours_Å": [2.161, 2.178, 2.195]}, "(+1/0)_between_different_centres_above_the_valence_band_eV": [3.898, 3.912, 3.939], "(0/-1)_between_different_centres_above_the_valence_band_eV": [4.547, 4.524, 4.501]}, "biaxial_strain_on_(0 0 1)": {"strain_%": [-2.0, -1.0, 0.0, 1.0, 2.0], "stress_GPa": [-8.91, -4.41, 0.0, 4.24, 8.28], "volume_change_per_unit_strain": 1.08, "band_gap_eV": [5.882, 5.782, 5.718, 5.67, 5.63], "rise_of_the_valence_top_beyond_its_mean_slope_meV": [-37, -8, 0, -7, -28], "charge_+1": {"change_in_formation_energy_meV": [15, 24, 0, -51, -124], "the_same_at_the_conduction_band_meV": [179, 88, 0, -99, -213], "mean_distance_from_Lu_to_its_6_nearest_O_Å": [2.18, 2.187, 2.194, 2.201, 2.209], "mean_distance_from_an_empty_site_of_O_to_its_neighbours_Å": [2.234, 2.248, 2.263, 2.278, 2.293]}, "charge_0": {"change_in_formation_energy_meV": [47, 30, 0, -42, -96], "mean_distance_from_Lu_to_its_6_nearest_O_Å": [2.207, 2.212, 2.218, 2.224, 2.23], "mean_distance_from_an_empty_site_of_O_to_its_neighbours_Å": [2.115, 2.133, 2.152, 2.171, 2.191]}, "charge_-1": {"change_in_formation_energy_meV": [219, 111, 0, -113, -228], "mean_distance_from_Lu_to_its_6_nearest_O_Å": [2.221, 2.227, 2.235, 2.243, 2.251], "mean_distance_from_an_empty_site_of_O_to_its_neighbours_Å": [2.159, 2.168, 2.178, 2.188, 2.199]}, "(+1/0)_between_different_centres_above_the_valence_band_eV": [3.944, 3.918, 3.912, 3.921, 3.941], "(0/-1)_between_different_centres_above_the_valence_band_eV": [4.695, 4.604, 4.524, 4.453, 4.391]}, "uniaxial_stress_along_[1 0 0]": {"strain_%": [-1.0, 0.0, 1.0], "stress_GPa": [-2.48, 0.0, 2.59], "volume_change_per_unit_strain": 0.49, "band_gap_eV": [5.737, 5.718, 5.7], "charge_+1": {"change_in_formation_energy_meV": [-4, 0, -2], "the_same_at_the_conduction_band_meV": [15, 0, -21], "mean_distance_from_Lu_to_its_6_nearest_O_Å": [2.192, 2.194, 2.196], "mean_distance_from_an_empty_site_of_O_to_its_neighbours_Å": [2.26, 2.263, 2.267]}, "charge_0": {"change_in_formation_energy_meV": [21, 0, -25], "mean_distance_from_Lu_to_its_6_nearest_O_Å": [2.216, 2.218, 2.22], "mean_distance_from_an_empty_site_of_O_to_its_neighbours_Å": [2.148, 2.152, 2.157]}, "charge_-1": {"change_in_formation_energy_meV": [63, 0, -68], "mean_distance_from_Lu_to_its_6_nearest_O_Å": [2.232, 2.235, 2.238], "mean_distance_from_an_empty_site_of_O_to_its_neighbours_Å": [2.174, 2.178, 2.182]}, "(+1/0)_between_different_centres_above_the_valence_band_eV": [3.937, 3.912, 3.89], "(0/-1)_between_different_centres_above_the_valence_band_eV": [4.565, 4.524, 4.48]}}, "run_times": ["HSE06 relaxation and search for lower states of the perfect supercell, in our DFT code (144 atoms): 42 s on one H200.", "HSE06 relaxation and search for lower states, in our DFT code, 3 runs (143 atoms): 41 to 49 s each on one H100.", "HSE06 relaxations and searches for lower states under strain of the perfect supercell, in our DFT code, 2 runs (144 atoms): 76 to 92 s each on one H200.", "HSE06 relaxations and searches for lower states under strain of the perfect supercell, in our DFT code (144 atoms): 138 s on one H100.", "HSE06 relaxations and searches for lower states under strain, in our DFT code, 3 runs (143 atoms): 261 to 353 s each on one H100.", "DD-r²SCAN relaxation and search for lower states of the perfect supercell, in our DFT code (144 atoms): 56 s on one H200.", "DD-r²SCAN relaxation and search for lower states, in our DFT code, 3 runs (143 atoms): 57 to 63 s each on one H100.", "r²SCAN relaxation and search for lower states of the perfect supercell, in our DFT code (144 atoms): 178 s on 16 vCPUs (AMD EPYC).", "r²SCAN relaxation and search for lower states, in our DFT code, 3 runs (143 atoms): 261 to 641 s each on 16 vCPUs (Intel Xeon 6975P-C, Intel Xeon Platinum 8259CL)."]}